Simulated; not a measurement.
{"property": "nucleation of a metal on a surface: a small cluster, flat against heaped", "metal": "Ag", "atoms": 2, "substrate": "a free monolayer of MoS₂, with one top S in 16 missing", "series": ["Ag clusters on a free monolayer of MoS₂, with one top S in 16 missing, by the number of atoms", "Clusters of 2 atoms on a free monolayer of MoS₂, with one top S in 16 missing, by the metal", "Clusters of 2 Ag atoms, by the substrate"], "slab": "The sheet has the bulk crystal's lattice, and one atom is held so that it can't drift. Its cell has 47 atoms.", "method": "Plane-wave PAW DFT, with a dipole correction, a 2×2 k-mesh and 0.03 eV of Gaussian smearing, from which the energies are extrapolated to none. r²SCAN+rVV10 (cutoff 450 eV) chose the structures. PBEsol (420 eV) and rev-vdW-DF2 (420 eV) relaxed those again wherever they give a value, with no wider search. All are on r²SCAN+rVV10's lattice. HSE06+D3(BJ) (420 eV) gives single points on r²SCAN+rVV10's structures. In the DFT code each final energy had a search for lower electronic states with collinear spins, which doesn't try every magnetic order. There is no spin–orbit, zero-point or thermal term, and no vibrations were calculated. The free atom is in each method's lowest state, which needn't be the real atom's.", "search": "The learned potentials PET-MAD-S v1.6.0 and PET-OMat-S v1.0.0 (with D3) and a third one relaxed 350 random, grown and altered starts, and any that split or came within 4.3 Å of its periodic image was dropped. r²SCAN+rVV10 at 450 eV on a 1×1 k-mesh shifted off Γ began to relax 15 of their low structures, and went on with 6, of which 3 had the full settings. A potential also chose some of the relaxations' steps, but every structure here ends on DFT's own forces (at most 0.06 eV/Å, or 0.08 in the other relaxed methods).", "definitions": "A cluster is heaped if an atom sits on top of others, or stands over 1.2 Å above one and clearly further from the slab, so an upright one counts. Any other is called flat, and can be tilted, puckered or even three-dimensional. Either may be a saddle. One under which a bond of the slab has parted counts apart, as reacted. Reactions, alloying and defects weren't searched for. But for their difference, the energies are of the lower of flat and heaped, and a positive binding is a gain.", "known_errors": "This method missed our own marks against measurements. In r²SCAN+rVV10, dimers' binding on metals had a median error of 47% (0.09 eV; always guessing the measured median gives 34%), too strong in 6 of 14, with the right sign in 10 of 11 changes over 0.1 eV. Lone atoms' binding, nearly all on metals, had a median error of 26% (0.53 eV; always guessing the measured median gives 15%), too strong in 21 of 26, with the right sign in 48 of 62 changes over 0.1 eV. Whether the flat cluster of six is the lower gave the observed wetting in 50 of 59 pairs, and wrongly said 'wets' in 9 and 'does not wet' in 0, while guessing that metals alone are wetted gets 50. No nitride, silica or passivated face was among these. A search of twice the effort from another seed, on 25 random pairs of this sort, ended over 0.1 eV lower for 8 of 129 structures and as much higher for 1 (by at most 1.2 eV, or 11% of that one's binding against free atoms). It found 6 forms that the first hadn't, and missed 3. With a denser mesh (and a metal one layer thicker) or a wider sheet, the binding per atom of 12 clusters of four against free atoms moved by at most 0.09 eV (2%). Heaped less flat moved by at most 0.11 eV (10% of its mean size), but for one case whose new search missed the lowest heap, by 2.0 eV.", "doubts": ["The lone adatom sits in the cell's one vacancy, so a binding against lone adatoms or smaller clusters sets one cluster on one vacancy against parts that each have their own. It's far weaker than the binding of an atom that arrives over the perfect sheet, and a negative value doesn't mean that the atoms repel.", "Some of these results are doubtful; see the notes after them."], "note": "Its flat form's atoms differ in height by 1.5 Å, so that form isn't a level layer.", "energies_eV": {"binding per atom, against lone adatoms": {"r²SCAN+rVV10": -0.7, "PBEsol": -0.68, "rev-vdW-DF2": -0.57, "HSE06+D3(BJ)": -0.85}, "binding of the last atom, against a lone adatom": {"r²SCAN+rVV10": -1.4, "PBEsol": -1.37, "rev-vdW-DF2": -1.15, "HSE06+D3(BJ)": -1.69}, "energy per atom over the bulk metal": {"r²SCAN+rVV10": 1.2, "PBEsol": 1.2, "rev-vdW-DF2": 1.06}, "binding per atom, against free atoms": {"r²SCAN+rVV10": 1.97, "PBEsol": 1.89, "rev-vdW-DF2": 1.7, "HSE06+D3(BJ)": 2.05}}, "agreement_on_the_sign": {"binding per atom, against lone adatoms": "all 4 methods agree"}, "changes_of_form": ["In rev-vdW-DF2 the flat cluster became heaped."], "structures_in_r²SCAN+rVV10": {"surface_cell_ang": [[12.69, 0.0], [-6.35, 10.99]], "flat": {"shape": "a line", "raised_atoms": 0, "distances_between_neighbours_ang": [2.68], "each_atom's_nearest_in_the_slab_ang": ["Mo 2.79, Mo 2.86, Mo 2.93, S 3.01, S 3.07, S 3.14", "S 2.69, S 2.70"], "heights_over_the_clean_slab's_highest_atom_but_H_ang": [0.59, 2.09], "largest_move_of_a_slab_atom_but_H_ang": 0.13, "bader_charge_e": 0.25, "atoms'_Hirshfeld_moments_muB": [0.2, 0.5], "moment_of_the_cell_muB": 2.0, "highest_filled_and_lowest_empty_level_on_the_mesh_from_the_vacuum_eV": [-4.81, -4.41], "binding_within_the_cluster_lifted_off_and_frozen_eV": 1.71, "binding_of_that_frozen_cluster_to_the_slab_eV": 2.22, "distance_to_its_periodic_image_ang": 10.9, "atoms_from_its_middle_ang": ["Ag 0.96 0.55 -0.75", "Ag -0.96 -0.55 0.75"], "nearest_slab_atoms_ang": ["S -0.78 -2.22 -1.35", "S -2.33 0.48 -1.34", "Mo 2.39 1.46 -2.98", "Mo -0.73 1.40 -2.89", "Mo 0.77 -1.36 -2.97", "S 3.91 0.51 -1.37", "S 2.36 3.22 -1.35", "S 2.35 -2.20 -1.36", "S -0.74 3.21 -1.33"]}, "heaped": {"shape": "a line", "raised_atoms": 1, "distances_between_neighbours_ang": [2.55], "each_atom's_nearest_in_the_slab_ang": ["S 4.37", "S 2.49"], "heights_over_the_clean_slab's_highest_atom_but_H_ang": [4.09, 2.13], "largest_move_of_a_slab_atom_but_H_ang": 0.01, "bader_charge_e": 0.15, "atoms'_Hirshfeld_moments_muB": [0.0, 0.0], "moment_of_the_cell_muB": 0.0, "highest_filled_and_lowest_empty_level_on_the_mesh_from_the_vacuum_eV": [-5.09, -4.65], "binding_within_the_cluster_lifted_off_and_frozen_eV": 1.78, "binding_of_that_frozen_cluster_to_the_slab_eV": 0.9, "distance_to_its_periodic_image_ang": 11.5, "atoms_from_its_middle_ang": ["Ag -0.02 -0.82 0.98", "Ag 0.02 0.82 -0.98"], "nearest_slab_atoms_ang": ["S 0.05 2.02 -3.15", "S -1.48 -0.79 -3.14", "S 1.59 -0.79 -3.14"]}}, "states_in_HSE06+D3(BJ)": {"flat": {"moment_of_the_cell_muB": 2.0, "highest_filled_and_lowest_empty_level_on_the_mesh_from_the_vacuum_eV": [-4.96, -4.14]}, "heaped": {"moment_of_the_cell_muB": 0.0, "highest_filled_and_lowest_empty_level_on_the_mesh_from_the_vacuum_eV": [-5.13, -4.51]}, "clean slab": {"band_edges_from_the_vacuum_on_a_3x3_mesh_through_Gamma_eV": [-6.25, -4.62]}}, "lone_adatom": {"binding_against_the_free_atom_eV": {"r²SCAN+rVV10": 2.67, "PBEsol": 2.57, "rev-vdW-DF2": 2.28, "HSE06+D3(BJ)": 2.9}, "in_r²SCAN+rVV10": {"each_atom's_nearest_in_the_slab_ang": ["Mo 2.79, Mo 2.82, Mo 2.82, S 3.12, S 3.12, S 3.19"], "heights_over_the_clean_slab's_highest_atom_but_H_ang": [0.51], "largest_move_of_a_slab_atom_but_H_ang": 0.12, "bader_charge_e": 0.14, "atoms'_Hirshfeld_moments_muB": [0.1], "moment_of_the_cell_muB": 1.0, "highest_filled_and_lowest_empty_level_on_the_mesh_from_the_vacuum_eV": [-4.88, -4.52]}}, "free_atom's_unpaired_electrons": {"r²SCAN+rVV10": 1.0, "PBEsol": 1.0, "rev-vdW-DF2": 1.0, "HSE06+D3(BJ)": 1.0}, "bulk_metal_cohesive_energy_eV": {"r²SCAN+rVV10": 3.17, "PBEsol": 3.09, "rev-vdW-DF2": 2.77}, "clean_slab_in_r²SCAN+rVV10": {"band_edges_from_the_vacuum_on_a_3x3_mesh_through_Gamma_eV": [-6.02, -4.85]}, "notes_on_the_results": {"doubts": ["Only the flat cluster has an atom in the vacancy, so heaped less flat is largely the vacancy's binding, and not a preference of shape.", "With 2 Ag, a heaped structure that was about 1.0 eV lower on the rough settings didn't keep that form as it was relaxed further. So the heaped one that is left lies high, and the energies that would rest on it are left out."]}, "run_times": ["relaxations with a learned potential, and not DFT, 6 runs (48 to 49 atoms): 1 to 7 s each on one shared H100.", "search for a cluster's structures on the learned potential PET-MAD-S v1.6.0, 2 runs (48 to 49 atoms): 76 to 134 s each on 8 vCPUs (Intel Xeon).", "search for a cluster's structures on the learned potential PET-OMat-S v1.0.0, 2 runs (48 to 49 atoms): 78 to 96 s each on 8 vCPUs (Intel Xeon).", "r²SCAN+rVV10 points of a first look at a cluster, in the DFT code, 7 runs (48 to 49 atoms): 56 to 303 s each on 8 vCPUs (AMD EPYC, Intel Xeon).", "r²SCAN+rVV10 points of a first look at a cluster (first steps chosen on PET-MAD-S v1.6.0, corrected to them), in the DFT code, 7 runs (48 to 49 atoms): 67 to 452 s each on 8 vCPUs (AMD EPYC, Intel Xeon).", "r²SCAN+rVV10 points of a first look at a cluster (first steps chosen on PET-OMat-S v1.0.0, corrected to them), in the DFT code, 3 runs (49 atoms): 77 to 159 s each on 8 vCPUs (AMD EPYC, Intel Xeon).", "r²SCAN+rVV10 points that relax a cluster (first steps chosen on PET-OMat-S v1.0.0, corrected to them), in the DFT code, 3 runs (49 atoms): 35 to 854 s each on 8 vCPUs (AMD EPYC, Intel Xeon).", "r²SCAN+rVV10 points that relax a cluster (first steps chosen on PET-MAD-S v1.6.0, corrected to them), in the DFT code, 2 runs (48 to 49 atoms): 31 to 74 s each on 8 vCPUs (AMD EPYC).", "r²SCAN+rVV10 points that relax a cluster, in the DFT code, 2 runs (49 atoms): 54 to 69 s each on 8 vCPUs (AMD EPYC, Intel Xeon).", "r²SCAN+rVV10 points that relax a cluster, with the search for lower states (first steps chosen on PET-OMat-S v1.0.0, corrected to them), in the DFT code (49 atoms): 221 s on 16 vCPUs (AMD EPYC).", "r²SCAN+rVV10 points that relax a cluster, with the search for lower states (first steps chosen on PET-MAD-S v1.6.0, corrected to them), in the DFT code, 2 runs (48 to 49 atoms): 262 to 578 s each on 16 vCPUs (AMD EPYC 9755, Intel Xeon).", "r²SCAN+rVV10 points that relax a cluster, with the search for lower states, in the DFT code (49 atoms): 295 s on 16 vCPUs (Intel Xeon).", "PBEsol points that relax a cluster, with the search for lower states (first steps chosen on PET-OMat-S v1.0.0, corrected to them), in the DFT code (49 atoms): 462 s on 16 vCPUs (Intel Xeon).", "rev-vdW-DF2 points that relax a cluster, with the search for lower states (first steps chosen on PET-OMat-S v1.0.0, corrected to them), in the DFT code (49 atoms): 575 s on 16 vCPUs (Intel Xeon).", "HSE06+D3(BJ) single point of a cluster on its slab, with the search for lower states, in the DFT code, 3 runs (48 to 49 atoms): 549 to 2,540 s each on 32 vCPUs (AMD EPYC, AMD EPYC 9755, Intel Xeon).", "r²SCAN+rVV10 single points of a cluster lifted off its slab, with the search for lower states, in the DFT code, 2 runs (2 atoms): 74 to 93 s each on 8 vCPUs (Intel Xeon).", "PBEsol points that relax a cluster, with the search for lower states, in the DFT code (49 atoms): 213 s on 16 vCPUs (Intel Xeon).", "rev-vdW-DF2 points that relax a cluster, with the search for lower states, in the DFT code (49 atoms): 160 s on 16 vCPUs (Intel Xeon).", "r²SCAN+rVV10 relaxation of a clean slab (47 atoms): 125 s on 16 vCPUs (AMD EPYC).", "test of whether clusters break a slab's bonds, on the learned potential PET-MAD-S v1.6.0 (51 atoms): 109 s on 4 vCPUs (AMD EPYC).", "test of whether clusters break a slab's bonds, on the learned potential PET-OMat-S v1.0.0 (51 atoms): 108 s on 4 vCPUs (AMD EPYC).", "drawing of a cluster's random starts, 14 runs (48 to 53 atoms): 2 to 4 s each on 4 vCPUs (AMD EPYC, Intel Xeon).", "PBEsol relaxation of a clean slab, 2 runs (47 atoms): 14 to 40 s each on 16 vCPUs (AMD EPYC).", "PBEsol points that relax a cluster, with the search for lower states (first steps chosen on PET-MAD-S v1.6.0, corrected to them), in the DFT code (48 atoms): 213 s on 16 vCPUs (AMD EPYC).", "rev-vdW-DF2 relaxation of a clean slab, 2 runs (47 atoms): 23 to 50 s each on 16 vCPUs (AMD EPYC).", "rev-vdW-DF2 points that relax a cluster, with the search for lower states (first steps chosen on PET-MAD-S v1.6.0, corrected to them), in the DFT code (48 atoms): 368 s on 16 vCPUs (Intel Xeon).", "r²SCAN+rVV10 single point of a clean slab, with the search for lower states, in the DFT code (47 atoms): 124 s on 16 vCPUs (AMD EPYC).", "r²SCAN+rVV10 states of a free atom in the DFT code (1 atoms): 28 s on 8 vCPUs (AMD EPYC).", "r²SCAN+rVV10 relaxation of a bulk metal in the DFT code (1 atoms): 8 s on 8 vCPUs (AMD EPYC).", "r²SCAN+rVV10 single point of a clean slab, for its band edges, in the DFT code (47 atoms): 10 s on one H200.", "PBEsol single point of a clean slab, with the search for lower states, in the DFT code (47 atoms): 35 s on 16 vCPUs (AMD EPYC).", "PBEsol states of a free atom in the DFT code (1 atoms): 9 s on 8 vCPUs (AMD EPYC).", "PBEsol relaxation of a bulk metal in the DFT code (1 atoms): 8 s on 8 vCPUs (AMD EPYC).", "rev-vdW-DF2 single point of a clean slab, with the search for lower states, in the DFT code (47 atoms): 39 s on 16 vCPUs (AMD EPYC).", "rev-vdW-DF2 states of a free atom in the DFT code (1 atoms): 23 s on 8 vCPUs (AMD EPYC).", "rev-vdW-DF2 relaxation of a bulk metal in the DFT code (1 atoms): 6 s on 8 vCPUs (AMD EPYC).", "HSE06+D3(BJ) single point of a clean slab, with the search for lower states, in the DFT code (47 atoms): 30 s on one H100.", "HSE06+D3(BJ) states of a free atom in the DFT code (1 atoms): 20 s on 8 vCPUs (AMD EPYC).", "HSE06+D3(BJ) single point of a clean slab, for its band edges, in the DFT code (47 atoms): 10 s on one H100."]}